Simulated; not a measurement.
{"formula": "Hf3Mn2Ga", "space_group": "P4/mmm", "property": "orbital make-up of the electronic states", "method": {"name": "r²SCAN, with Löwdin's projections of the states", "program": "our DFT code", "known_error": "In our tests on 61 crystals, our DFT code and VASP agreed within 0.05 eV on a centre and 1 point on a share nine times in ten, but another choice of orbitals often changes a share by 10 to 60% of itself, and typically moves a centre by 0.1 eV, or by 0.3 for an early metal's d and 0.7 for a metal's p."}, "notes": ["Our DFT code projects the states on free atoms' orbitals, made orthogonal by Löwdin's method, and our own script averages over energy, so counts and shares are approximate.", "A shell's centre is the mean energy of the middle 80% of its filled states, over all its element's atoms, and its marks are the means around their 10% and 90% points. Its count includes its share of the bonds, so a formally empty shell has one too.", "Energies are from the Fermi level, and states are counted down to −12 eV, or −17 for Hf 5d, Ga 4s and Ga 4p. A shell may have gaps between its marks, so its centre is a mean and needn't be a level. Weight in a distant band can pull a mark far out, and the centre too.", "Densities of states are of both spins, and are converged to about 5%, except beside narrow peaks and in dips. Those at the Fermi level are averaged over about 0.1 eV, so beside a steep edge they take in its tail.", "The rest of the states lies in shells that aren't named, such as most elements' outer s, or in no orbital, as between the atoms. Most metals' empty p shells aren't projected on, so their neighbours' counts and shares take in part of that weight.", "These states are calculated without spin–orbit coupling, which would split Hf 5d."], "values": {"filled_shells": {"Hf 5d": {"electrons_per_atom": 3.1, "centre_eV": -2.01, "lower_mark_eV": -4.4, "upper_mark_eV": -0.6}, "Mn 3d": {"electrons_per_atom": 6.0, "centre_eV": -1.11, "lower_mark_eV": -2.5, "upper_mark_eV": -0.4}, "Ga 4s": {"electrons_per_atom": 1.1, "centre_eV": -6.95, "lower_mark_eV": -9.1, "upper_mark_eV": -3.3}, "Ga 4p": {"electrons_per_atom": 2.4, "centre_eV": -2.81, "lower_mark_eV": -6.5, "upper_mark_eV": -0.6}}, "states_at_the_fermi_level_per_eV_per_atom": 0.49, "mean_states_per_eV_per_atom_in_ranges_from_the_fermi_level": {"−1.5 to 0 eV": 1.55, "−0.3 to 0 eV": 0.74, "0 to 0.3 eV": 0.36, "0 to 1.5 eV": 0.42}, "shares_at_the_fermi_level_percent": {"Mn 3d": 49, "Hf 5d": 31, "Ga 4p": 8, "the rest": 12}, "states_at_the_fermi_level_per_eV_per_atom_of_its_element": {"Hf 5d": 0.3, "Mn 3d": 0.72, "Ga 4s": 0.006, "Ga 4p": 0.25}}, "structure": {"cell": {"a": 3.22, "c": 9.54}, "sites": [["Hf", "1a", 0, 0, 0], ["Hf", "2g", 0, 0, 0.3174], ["Mn", "2h", 0.5, 0.5, 0.1711], ["Ga", "1d", 0.5, 0.5, 0.5]], "relaxed_in": "r²SCAN", "starting_structure": "a guess, made by putting other elements into a known structure and scaling its cell"}, "ground_state": {"method": "r²SCAN", "program": "our DFT code", "energy_above_hull_meV_per_atom": 142, "magnetic_order": "none"}, "notes_on_the_results": {"notes": ["Within 1.5 eV of the Fermi level the density of states, per eV and atom and averaged over about 0.1 eV, is highest (2.22) at −0.90 eV. It stays above half of that from −1.58 to −0.28 eV, which reaches beyond those 1.5 eV. Within 1.5 eV of the Fermi level it is lowest (0.050) at +0.60 eV."]}, "run_times": {"this_property": ["Our DFT code, r²SCAN single point with density of states (6 atoms, 484 k-points, 2,800-point k-mesh for the density of states): 37 s on 4 vCPUs (AMD EPYC)."]}}